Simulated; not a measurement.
{"material": "P4/nmm SmSF(001) on Pm-3m KMgF₃(100)", "family": "junctions of semiconductors and insulators", "design": {"substrate": "KMgF3", "film": "SmSF", "fit": 1}, "method": "One abrupt interface between two stoichiometric slabs in vacuum, at 0 K, with the film strained to the substrate. Indices are on the axes of each space group's standard setting. Each crystal was relaxed beforehand in r²SCAN+rVV10 in VASP. The learned potential PET-MAD ranked its faces and endings, and with D3 chose the arrangement, and but for magnetic metals and some other magnets set the film's thinning and inner displacements and each slab's far face, which DFT holds as they are. r²SCAN+rVV10 in our DFT code (PAW, 480 eV, dipole correction) relaxed up to 6 Å on each side of the interface, and the same atoms of each slab alone, for up to three pairs of endings. The values are those of the pair with the highest work of separation less the cost of its two cuts, which is the potential's less what the bare slabs gain in DFT. Band edges are those of the unstrained bulk crystals in HSE06, plus any spin–orbit shift from r²SCAN in VASP, lined up by the atoms' potentials in each slab's middle, and followed to the interface along any field there.", "check_against_measurements": {"summary": "The valence offsets were compared with published measurements on 103 pairs, whatever face was measured, and the conduction offsets on 40, many of them derived from measured gaps. They were 0.91 and 0.93 eV off (root mean square). Half of the valence offsets were within 0.38 eV, but 19 missed by over 1 eV, and the worst by 3.9 eV. Sorted afterwards, those with a face that is said to be made neutral by a partly filled plane, or with a warning of a field, did no better than predicting no change, and those with a gap of over 6 eV were about 1.2 eV off. The work and the dipole are unchecked. About a fifth of the library was added after this comparison: most of its magnets, ordered alloys and semimetals, every crystal of over 24 atoms, and those with Pr, Nd or a noble gas.", "properties": {"valence offset": {"bar": "missed, with a mean error in a change of 0.92 eV, against a bar of 0.35 and 1.76 for predicting no change", "least_change_taken_as_resolved": "0.95 eV"}, "conduction offset": {"bar": "missed, with a mean error in a change of 0.70 eV, against a bar of 0.35 and 1.42 for predicting no change", "least_change_taken_as_resolved": "0.95 eV"}}}, "known_limit": "Where our DFT code holds a lanthanide's 4f shell in the core, it uses pslibrary's PAW files with an added f projector. That projector was set by agreement with VASP, so a repeat in VASP isn't wholly independent.", "warnings": ["The 4f electrons of Sm are held in the core, as for a trivalent atom, by pslibrary's PAW files with an added f projector that was set by agreement with VASP.", "Nothing tests how far the two crystals would react in time, or whether this interface could be grown. Other faces, endings or oxygen contents can give very different values."], "substrate": {"formula": "KMgF3", "space_group": "Pm-3m", "lattice_lengths_A": [3.95, 3.95, 3.95], "face": "(100)", "cells_in_the_ending": 1, "outer_planes_before_relaxing": "MgF₂, KF at 2.0 Å", "on_the_relaxed_bare_face": "each element's outermost atom lies at a depth of 0.0 Å for F, 0.1 Å for Mg and 2.0 Å for K", "hse06_gap_eV": 9.8, "r2scan_rvv10_gap_without_spin_orbit_coupling_eV": 8.41, "spin_orbit_coupling_included": false, "bare_ionisation_energy_eV": 9.41, "bare_electron_affinity_eV": -0.39}, "film": {"formula": "SmSF", "space_group": "P4/nmm", "lattice_lengths_A": [3.866, 3.866, 6.854], "face": "(001)", "cells_in_the_ending": 1, "outer_planes_before_relaxing": "S, Sm at 0.9 Å, F₂ at 2.4 Å", "on_the_relaxed_bare_face": "each element's outermost atom lies at a depth of 0.0 Å for S, 0.9 Å for Sm and 2.4 Å for F", "note": "The lattice lengths are the unstrained crystal's, and the bare levels the strained film's.", "hse06_gap_eV": 2.04, "r2scan_rvv10_gap_without_spin_orbit_coupling_eV": 1.6, "spin_orbit_coupling_included": true, "bare_ionisation_energy_eV": 7.09, "bare_electron_affinity_eV": 5.05}, "fit": "1 cell of SmSF(001) on 1 of KMgF₃(100), with [010] along [010], in 15.6 Å² and 43 atoms; the film is strained by +2.2% and +2.2% in the plane and −1.7% along its normal", "values": {"valence_offset_eV": 2.09, "conduction_offset_eV": -5.67, "work_of_separation_J_per_m2": 0.63, "shortest_distance_across_A": 2.64, "interface_dipole_eV": -0.23, "alignment": "straddling (type I), with the lower conduction edge in SmSF and the higher valence edge in SmSF"}, "standard_errors": {}, "definitions": {"valence_offset_eV": "The film's valence edge less the substrate's.", "conduction_offset_eV": "The film's conduction edge less the substrate's.", "work_of_separation_J_per_m2": "The energy to part the interface into two relaxed slabs, with the film still strained.", "shortest_distance_across_A": "The shortest distance between an atom of the substrate and one of the film.", "interface_dipole_eV": "How far joining raises the film's levels against the substrate's, from where a common vacuum level puts them."}, "search": ["the learned potential PET-MAD, with D3's dispersion, relaxed 32 placings of 2 pairs of endings, and has a work of separation of 0.73 J/m² for this one", "KMgF₃ ends, before relaxing and in one cell of its face, in MgF₂, KF at 2.0 Å", "SmSF ends, before relaxing and in one cell of its face, in S, Sm at 0.9 Å, F₂ at 2.4 Å", "the potential has no spin, and was given Y in place of Sm"], "other_endings": ["in the same DFT with KMgF₃ ending in KF, MgF₂ at 2.0 Å, which ranks 0.24 J/m² behind: valence offset +2.36 eV, conduction offset −5.40 eV, dipole +1.33 eV and work of separation 0.39 J/m², with a bare ionisation energy of 8.11 eV for KMgF₃ and S–K nearest across (its joined cell's furthest atom, of K, moved 0.13 Å)"], "bonding": "shortest distance across 2.64 Å (S–Mg, the film's atom first); contacts within 1.17 times their covalent radii and 0.7 Å of both atoms' shortest: S–Mg 6.4 per nm² at 2.64 Å", "structure": {"cell_A": [[3.95, 0.0, 0.0], [0.0, 3.95, 0.0], [0.0, 0.0, 51.84]], "symbols": "K F Mg F F K F Mg F F K F Mg F F K F Mg F F K F Mg F F S Sm F F Sm S S Sm F F Sm S S Sm F F Sm S", "substrate_atoms": 25, "positions_from_the_learned_potential_A": [[3.95, 3.95, 6.84], [1.97, 1.98, 6.77], [1.97, 1.97, 8.75], [3.95, 1.97, 8.76], [1.97, 3.95, 8.76], [3.95, 3.95, 10.75], [1.97, 1.97, 10.74], [1.98, 1.98, 12.73], [0.0, 1.98, 12.73], [1.98, 0.0, 12.73], [0.0, 0.0, 14.7], [1.98, 1.98, 14.7], [1.98, 1.98, 16.68], [0.0, 1.98, 16.68], [1.98, 0.0, 16.68], [0.0, 0.0, 18.65], [1.98, 1.98, 18.65], [1.98, 1.98, 20.64], [0.0, 1.98, 20.63], [1.98, 0.0, 20.63], [0.0, 0.01, 22.66], [1.98, 1.98, 22.61], [1.98, 1.98, 24.57], [0.0, 1.98, 24.62], [1.97, 0.01, 24.62], [3.95, 0.04, 45.07], [1.97, 2.01, 44.17], [0.0, 2.01, 42.7], [1.98, 0.03, 42.7], [3.95, 0.03, 41.22], [1.97, 2.0, 40.44], [3.95, 0.03, 38.44], [1.97, 2.01, 37.61], [3.95, 2.01, 36.07], [1.97, 0.03, 36.07], [3.95, 0.03, 34.54], [1.97, 2.0, 33.71], [3.95, 0.03, 31.7], [1.97, 2.0, 30.94], [0.0, 2.01, 29.44], [1.97, 0.02, 29.44], [3.95, 0.02, 27.96], [1.97, 2.0, 27.17]], "relaxed_positions_A": [[3.95, 3.95, 6.84], [1.97, 1.98, 6.77], [1.97, 1.97, 8.75], [3.95, 1.97, 8.76], [1.97, 3.95, 8.76], [3.95, 3.95, 10.75], [1.97, 1.97, 10.74], [1.98, 1.98, 12.73], [0.0, 1.98, 12.73], [1.98, 0.0, 12.73], [0.0, 0.0, 14.7], [1.98, 1.98, 14.7], [1.98, 1.98, 16.68], [0.0, 1.98, 16.68], [1.98, 0.0, 16.68], [0.0, 0.0, 18.65], [1.98, 1.98, 18.65], [1.98, 1.98, 20.63], [0.0, 1.98, 20.63], [1.98, 0.0, 20.63], [0.0, 0.0, 22.64], [1.98, 1.98, 22.61], [1.98, 1.98, 24.56], [0.0, 1.98, 24.62], [1.98, 0.01, 24.62], [3.95, 0.02, 45.24], [1.97, 1.99, 44.34], [-0.0, 1.99, 42.87], [1.98, 0.02, 42.87], [3.95, 0.01, 41.38], [1.97, 1.99, 40.61], [3.95, 0.02, 38.6], [1.97, 1.99, 37.77], [3.95, 1.99, 36.24], [1.97, 0.02, 36.24], [3.95, 0.02, 34.7], [1.97, 1.99, 33.87], [3.95, 0.02, 31.87], [1.97, 1.99, 31.04], [-0.0, 1.99, 29.53], [1.97, 0.02, 29.53], [3.95, 0.02, 27.99], [1.97, 1.99, 27.2]], "largest_force_eV_per_A": 0.021}, "run_times": ["structure search with the learned potential PET-MAD and D3 (43 atoms): 113 s on 16 vCPUs (Intel Xeon).", "r²SCAN+rVV10 potentials and edges of a bulk crystal in our DFT code, 2 runs (5 to 6 atoms): 4 s each on 16 vCPUs (AMD EPYC).", "HSE06 band edges of a bulk crystal in our DFT code (5 atoms): 8 s on 16 vCPUs (Intel Xeon).", "HSE06 band edges of a bulk crystal in our DFT code (6 atoms): 72 s on 16 vCPUs (Intel Xeon).", "r²SCAN+rVV10 relaxation of a slab in our DFT code, 5 runs (18 to 43 atoms): 32 to 109 s each on 16 vCPUs (AMD EPYC, Intel Xeon).", "r²SCAN+rVV10 single point of a slab in our DFT code, 5 runs (18 to 43 atoms): 14 to 45 s each on 16 vCPUs (AMD EPYC)."]}